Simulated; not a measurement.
{"title": "Diffusion of Au through Ni₃Si, as an interstitial", "series": ["Au in silicides, between the sites", "Guests in Ni₃Si, between the sites"], "method": "Plane-wave PAW DFT in our DFT code, in a neutral periodic cell of the ideal crystal, of fixed size, at 0 K, with no zero-point energy or spin–orbit coupling. The learned potential PET-MAD-S 1.6 proposed starting structures, and gives none of the values. r²SCAN relaxed them with quicker settings: a 2×2×2 k-mesh, a smearing of 0.2 eV, coarser grids, larger cores for a host's late metals, and plane waves that fade out around 390 eV. r²SCAN's energies are single points at those structures, on a 7×7×7 mesh (interpolated from a coarser one) with that cutoff at 510 eV and a search for lower electronic and magnetic states, and are extrapolated from a smearing of 0.1 eV to none. PBEsol, RPBE and optB86b-vdW gave single points on the coarse mesh, with spin only where r²SCAN has moments and with those structures stretched to each one's own lattice, and take r²SCAN's correction for the mesh.", "search": "The potential found 14 forms and tried 121 paths between them. r²SCAN then made 26 relaxations, screened the saddles that could matter by single points, and made 11 climbing-image elastic bands, from bent starts. No saddle's vibrations were calculated. The search lets the guest push out a host atom that stays near, but adds no other defect to the ideal crystal. This is diffusion through the perfect lattice, while in a real film grain boundaries are often much faster.", "definitions": "The migration barrier is the highest saddle of the lowest path found on which the guest can travel without end, over the defect's lowest form. The highest saddle over the guest's own element is the solution energy plus the barrier. The guest comes from face-centred cubic Au. A relaxation volume is by how much the defect would swell a free crystal, and directions are on the conventional cell's three axes.", "known_errors": "Interstitials' barriers in compounds haven't been checked against measurements. In tests, a final mesh 1.6 times as dense moved 9 barriers by 0.01 eV on average (0.4% of their size, and 0.03 eV at most), and 21 vacancies' formation energies by 0.03 eV on average (1.4% of their size, and 0.13 eV at most). Cells of twice the size moved 14 barriers by 0.09 eV on average (3.0% of their size, and 0.39 eV at most), and 12 vacancies' formation energies by 0.07 eV on average (2.3% of their size, and 0.29 eV at most). VASP in our DFT code's place moved 7 barriers by 0.01 eV on average (0.3% of their size, and 0.02 eV at most), and 4 vacancies' formation energies by 0.01 eV on average (0.3% of their size, and 0.02 eV at most). The search can miss a lower path or form. Of 53 routes that a test searched again, twice as hard and with other potentials, 4 ended with a saddle or a resting form over 0.1 eV lower, and 2 with one that much higher, by up to 23% of the barrier. ", "host": {"name": "Ni₃Si", "structure": "Cu₃Au type", "space_group": "Pm-3m (221)", "r²SCAN lattice constants, Å": [3.464, 3.464, 3.464], "r²SCAN bulk modulus, GPa": 240, "supercell": "108 sites, at least 10.39 Å from their images", "formation energy, eV per atom": {"r²SCAN": -0.43, "PBEsol": -0.53, "RPBE": -0.43, "optB86b-vdW": -0.45}, "r²SCAN mean Bader charges, e": {"Ni": -0.16, "Si": 0.47}, "r²SCAN chemical potentials, in eV from the pure elements'": {"Ni-rich": {"Ni": 0.0, "Si": -1.74}, "Si-rich": {"Ni": -0.58, "Si": 0.0}}}, "values": {"migration barrier, eV": {"r²SCAN": 1.65, "PBEsol": 1.68, "RPBE": 1.36, "optB86b-vdW": 1.51}, "solution energy, eV": {"r²SCAN": 4.89, "PBEsol": 4.67, "RPBE": 4.18, "optB86b-vdW": 4.34}, "highest saddle over the guest's own element, eV": {"r²SCAN": 6.55, "PBEsol": 6.35, "RPBE": 5.54, "optB86b-vdW": 5.85}, "directions": "That barrier is for travel in all three dimensions.", "agreement": "r²SCAN, PBEsol, RPBE and optB86b-vdW put the migration barrier from 1.36 to 1.68 eV, a spread of 19% of r²SCAN's value."}, "rates": {"about": "Each is log₁₀ of a rate in s⁻¹, as ν exp(−E/kT) with that functional's energy. ν is 1.9 THz, the frequency in a sine-shaped well of the limiting hop's r²SCAN height, length and mass. That leaves out the entropy and the number of equivalent hops, which can add two or more decades, and an error of 0.1 eV is 0.75 decades at 400 °C.", "one interstitial's passages over the highest saddle": {"100 °C": {"r²SCAN": -10.1, "PBEsol": -10.4, "RPBE": -6.1, "optB86b-vdW": -8.2}, "400 °C": {"r²SCAN": -0.1, "PBEsol": -0.3, "RPBE": 2.1, "optB86b-vdW": 0.9}, "800 °C": {"r²SCAN": 4.5, "PBEsol": 4.4, "RPBE": 5.9, "optB86b-vdW": 5.2}}}, "the lowest form, in r²SCAN": {"form": "The guest is on a site of Ni, 0.07 Å from its centre. Empty or shared site: Ni (2.4 Å from the guest). An atom of Ni (2.6 Å from the guest) lies off the sites, 2.05 Å from an atom of Ni. An atom of Ni (2.6 Å from the guest) lies off the sites, 2.05 Å from an atom of Ni.", "guest's nearest atoms' distances, Å": {"Ni": [2.55, 2.55, 2.56, 2.56, 2.56, 2.56, 2.56, 2.6, 2.6], "Si": [2.62, 2.62, 2.64, 2.64]}, "guest's Bader charge, e": -0.6, "guest's Bader volume, Å³": 15.9, "guest's moment, μB": 0.0, "relaxation volume, Å³": 26.3, "atoms around the guest (x y z from it, Å)": "Ni 0.00 -1.74 -1.86; Ni 0.00 1.86 1.75; Ni 0.00 1.78 -1.83; Ni -1.77 0.02 -1.85; Ni 1.77 0.02 -1.85; Ni -1.86 0.35 1.73; Ni 1.86 0.35 1.73; Ni -1.02 -1.70 1.68; Ni 1.02 -1.70 1.68; Si -1.83 1.87 -0.07; Si 1.83 1.87 -0.07; Si -1.92 -1.79 -0.29; Si 1.92 -1.79 -0.29; Ni 0.00 -0.03 3.37; Ni 0.00 -3.38 -0.01; Ni 0.00 3.47 -0.06; Ni -3.47 0.04 -0.07; Ni 3.47 0.04 -0.07"}, "the highest saddle, in r²SCAN": {"on a hop in which": "an atom of Ni moves 2.44 Å, the guest moves 2.41 Å, an atom of Ni moves 2.4 Å and an atom of Ni moves 1.02 Å", "guest's nearest atoms' distances, Å": {"Ni": [2.26, 2.26, 2.42, 2.42, 2.58, 2.58], "Si": [2.29, 2.29]}, "guest's Bader charge, e": -1.18, "guest's Bader volume, Å³": 17.2, "guest's moment, μB": 0.02, "relaxation volume, Å³": 31.1, "atoms around the guest (x y z from it, Å)": "Ni -0.48 -2.21 0.00; Ni 2.21 0.48 0.00; Si -0.53 0.53 -2.17; Si -0.53 0.53 2.17; Ni -0.51 2.37 0.00; Ni -2.37 0.51 0.00; Ni 1.35 -1.35 -1.73; Ni 1.35 -1.35 1.73; Ni -2.13 -1.29 1.70; Ni -2.13 -1.29 -1.70; Ni 1.30 2.13 1.70; Ni 1.30 2.13 -1.70"}, "path": {"about": "Energies here are r²SCAN's with the quicker settings, over form A, which is the lowest with the final ones. These hops can be repeated without end, and each round advances the guest by 2.45 Å along [0 1 1] on average.", "forms": {"A": {"energy, eV": 0.0, "form": "The guest is on a site of Ni, 0.07 Å from its centre. Empty or shared site: Ni (2.4 Å from the guest). An atom of Ni (2.6 Å from the guest) lies off the sites, 2.05 Å from an atom of Ni. An atom of Ni (2.6 Å from the guest) lies off the sites, 2.05 Å from an atom of Ni."}, "B": {"energy, eV": 0.51, "form": "The guest is on a site of Ni, 0.05 Å from its centre. Empty or shared site: Ni (3.5 Å from the guest). An atom of Ni (3.7 Å from the guest) lies off the sites, 2.03 Å from an atom of Ni. An atom of Ni (3.7 Å from the guest) lies off the sites, 2.03 Å from an atom of Ni."}, "C": {"energy, eV": 0.3, "form": "The guest is on a site of Ni, 0.01 Å from its centre. Empty or shared site: Ni (3.5 Å from the guest). An atom of Ni (2.5 Å from the guest) lies off the sites, 2.02 Å from an atom of Ni. An atom of Ni (4.5 Å from the guest) lies off the sites, 2.02 Å from an atom of Ni."}}, "hops": [{"from": "A", "to": "B", "in which": "an atom of Ni moves 2.14 Å, an atom of Ni moves 1.06 Å and an atom of Ni moves 1.04 Å", "top, eV": 1.5}, {"from": "B", "to": "C", "in which": "an atom of Ni moves 1.58 Å and an atom of Ni moves 1.56 Å", "top, eV": 0.86}, {"from": "C", "to": "C", "in which": "an atom of Ni moves 2.44 Å, the guest moves 2.41 Å, an atom of Ni moves 2.4 Å and an atom of Ni moves 1.02 Å", "top, eV": 1.64}, {"from": "C", "to": "B", "in which": "an atom of Ni moves 1.58 Å and an atom of Ni moves 1.56 Å", "top, eV": 0.86}, {"from": "B", "to": "A", "in which": "an atom of Ni moves 2.14 Å, an atom of Ni moves 1.06 Å and an atom of Ni moves 1.04 Å", "top, eV": 1.5}]}, "run_times": ["r²SCAN relaxation of the perfect supercell, in our DFT code (108 atoms): 38 s on 16 vCPUs (AMD EPYC).", "r²SCAN single points at the full cutoff, on the fine mesh with a search for lower electronic states, and on the coarse mesh, in our DFT code, 4 runs (108 to 109 atoms): 73 to 84 s each on one H100.", "single points in PBEsol, RPBE, optB86b-vdW, in our DFT code, 2 runs (108 to 109 atoms): 28 to 70 s each on one H100.", "relaxations of a reference crystal or molecule in each functional, in our DFT code, 8 runs (1 to 8 atoms): 6 to 22 s each on 8 vCPUs (AMD EPYC, Intel Xeon).", "a search for forms and paths with the learned potential PET-MAD-S 1.6, which only proposes structures (109 atoms): 4,080 s on 8 vCPUs (AMD EPYC).", "a stretch of the search for the lowest path, which is many r²SCAN relaxations and elastic bands, in our DFT code (109 atoms): 311 s on one H100."]}